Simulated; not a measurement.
{"formula": "ZnSbF7", "space_group": "Imma", "property": "infrared spectrum", "method": {"name": "r²SCAN, from the harmonic vibrations at Γ and the Born charges", "program": "dft", "known_error": "In our tests of r²SCAN on 200 measured infrared and Raman lines of 41 crystals, half of the frequencies were within 1.6% and nine in ten within 7%, soft ones worst, but no intensity was compared with a measurement."}, "notes": ["By symmetry, the optical modes are 6Ag + 4B1g + 5B2g + 6B3g, seen in Raman spectra alone; 9B1u + 8B2u + 7B3u, seen in infrared spectra alone; and 6Au, seen in neither.", "Only a few kinds of bond are examined in naming a mode's motion, so it may also stretch others.", "The lines are at their harmonic, transverse frequencies. Stability away from Γ wasn't calculated. Intensities are areas, averaged over directions and for a mole of the formula as it's written. A relative one has the largest as 100, and is null where symmetry forbids the line. Brackets give the direction of the field that is absorbed. Only the main shares of the kinetic energy are given.", "The values leave out spin–orbit coupling.", "The remaining notes are on the crystal's structure and ground state.", "The gap of a halide in r²SCAN is typically 25 to 35% too narrow, by our tests."], "structure": {"cell": {"a": 7.205, "b": 11.251, "c": 7.011}, "sites": [["Zn", "4c", 0.25, 0.25, 0.25], ["Sb", "4a", 0, 0, 0], ["F", "4e", 0, 0.25, 0.3286], ["F", "8h", 0, 0.0364, 0.7412], ["F", "16j", 0.1875, 0.118, 0.0432]], "relaxed_in": "r²SCAN", "starting_structure": "a guess, made by putting other elements into another crystal's structure, and relaxing or resizing it with learned potentials"}, "values": {"infrared_active_lines": 24, "strongest_line_cm-1": 586, "its_intensity_km_per_mol": 457, "total_intensity_km_per_mol": 1699, "highest_polar_longitudinal_frequency_cm-1": 730, "lines": [{"frequency_cm-1": 49, "symmetry": "B2u (∥ b)", "relative_intensity": 0, "raman_active": false, "kinetic_energy": "Sb 47%, F 42%"}, {"frequency_cm-1": 51, "symmetry": "B1g", "relative_intensity": null, "raman_active": true, "kinetic_energy": "F 100%"}, {"frequency_cm-1": 54, "symmetry": "B1u (∥ c)", "relative_intensity": 0, "raman_active": false, "kinetic_energy": "Sb 44%, F 41%"}, {"frequency_cm-1": 54, "symmetry": "Au", "relative_intensity": null, "raman_active": false, "kinetic_energy": "Sb 54%, F 36%"}, {"frequency_cm-1": 69, "symmetry": "B2g", "relative_intensity": null, "raman_active": true, "kinetic_energy": "F 100%"}, {"frequency_cm-1": 86, "symmetry": "B3u (∥ a)", "relative_intensity": 0, "raman_active": false, "kinetic_energy": "Zn 72%, F 18%"}, {"frequency_cm-1": 86, "symmetry": "B3g", "relative_intensity": null, "raman_active": true, "kinetic_energy": "F 100%"}, {"frequency_cm-1": 93, "symmetry": "Ag", "relative_intensity": null, "raman_active": true, "kinetic_energy": "F 100%"}, {"frequency_cm-1": 117, "symmetry": "Au", "relative_intensity": null, "raman_active": false, "kinetic_energy": "Zn 77%, F 22%"}, {"frequency_cm-1": 121, "symmetry": "B3u (∥ a)", "relative_intensity": 11, "raman_active": false, "kinetic_energy": "Zn 71%, F 26%"}, {"frequency_cm-1": 126, "symmetry": "B1u (∥ c)", "relative_intensity": 2, "raman_active": false, "kinetic_energy": "F 69%, Sb 16%"}, {"frequency_cm-1": 134, "symmetry": "B2u (∥ b)", "relative_intensity": 44, "raman_active": false, "kinetic_energy": "F 63%, Zn 36%"}, {"frequency_cm-1": 135, "symmetry": "B3g", "relative_intensity": null, "raman_active": true, "kinetic_energy": "F 100%"}, {"frequency_cm-1": 140, "symmetry": "B1g", "relative_intensity": null, "raman_active": true, "kinetic_energy": "F 100%"}, {"frequency_cm-1": 148, "symmetry": "B2g", "relative_intensity": null, "raman_active": true, "kinetic_energy": "F 100%"}, {"frequency_cm-1": 149, "symmetry": "B2u (∥ b)", "relative_intensity": 0, "raman_active": false, "kinetic_energy": "F 72%, Sb 19%"}, {"frequency_cm-1": 152, "symmetry": "Au", "relative_intensity": null, "raman_active": false, "kinetic_energy": "F 97%"}, {"frequency_cm-1": 154, "symmetry": "B1u (∥ c)", "relative_intensity": 14, "raman_active": false, "kinetic_energy": "Zn 54%, F 44%"}, {"frequency_cm-1": 167, "symmetry": "B3u (∥ a)", "relative_intensity": 0, "raman_active": false, "kinetic_energy": "F 98%"}, {"frequency_cm-1": 203, "symmetry": "B3u (∥ a)", "relative_intensity": 9, "raman_active": false, "kinetic_energy": "F 89%"}, {"frequency_cm-1": 203, "symmetry": "B1u (∥ c)", "relative_intensity": 1, "raman_active": false, "kinetic_energy": "F 72%, Sb 19%"}, {"frequency_cm-1": 206, "symmetry": "B2u (∥ b)", "relative_intensity": 13, "raman_active": false, "kinetic_energy": "F 80%"}, {"frequency_cm-1": 213, "symmetry": "Ag", "relative_intensity": null, "raman_active": true, "kinetic_energy": "F 100%"}, {"frequency_cm-1": 223, "symmetry": "Au", "relative_intensity": null, "raman_active": false, "kinetic_energy": "F 97%"}, {"frequency_cm-1": 246, "symmetry": "B3g", "relative_intensity": null, "raman_active": true, "kinetic_energy": "F 100%"}, {"frequency_cm-1": 270, "symmetry": "B1g", "relative_intensity": null, "raman_active": true, "kinetic_energy": "F 100%"}, {"frequency_cm-1": 271, "symmetry": "Ag", "relative_intensity": null, "raman_active": true, "kinetic_energy": "F 100%"}, {"frequency_cm-1": 275, "symmetry": "B2u (∥ b)", "relative_intensity": 4, "raman_active": false, "kinetic_energy": "F 60%, Sb 30%"}, {"frequency_cm-1": 286, "symmetry": "B1u (∥ c)", "relative_intensity": 0, "raman_active": false, "kinetic_energy": "F 75%, Sb 20%"}, {"frequency_cm-1": 287, "symmetry": "B2g", "relative_intensity": null, "raman_active": true, "kinetic_energy": "F 100%"}, {"frequency_cm-1": 292, "symmetry": "B1u (∥ c)", "relative_intensity": 27, "raman_active": false, "kinetic_energy": "F 74%, Sb 16%"}, {"frequency_cm-1": 298, "symmetry": "B3g", "relative_intensity": null, "raman_active": true, "kinetic_energy": "F 100%"}, {"frequency_cm-1": 305, "symmetry": "B2u (∥ b)", "relative_intensity": 0, "raman_active": false, "kinetic_energy": "F 86%"}, {"frequency_cm-1": 306, "symmetry": "B3u (∥ a)", "relative_intensity": 8, "raman_active": false, "kinetic_energy": "F 67%, Sb 21%", "motion": "stretches Zn–F"}, {"frequency_cm-1": 316, "symmetry": "Ag", "relative_intensity": null, "raman_active": true, "kinetic_energy": "F 100%"}, {"frequency_cm-1": 322, "symmetry": "Au", "relative_intensity": null, "raman_active": false, "kinetic_energy": "F 68%, Sb 22%", "motion": "stretches Zn–F"}, {"frequency_cm-1": 379, "symmetry": "B1u (∥ c)", "relative_intensity": 3, "raman_active": false, "kinetic_energy": "Zn 72%, F 27%", "motion": "stretches Zn–F"}, {"frequency_cm-1": 461, "symmetry": "B2g", "relative_intensity": null, "raman_active": true, "kinetic_energy": "F 100%", "motion": "stretches Zn–F"}, {"frequency_cm-1": 515, "symmetry": "B1g", "relative_intensity": null, "raman_active": true, "kinetic_energy": "F 100%", "motion": "stretches Sb–F"}, {"frequency_cm-1": 567, "symmetry": "B3g", "relative_intensity": null, "raman_active": true, "kinetic_energy": "F 100%", "motion": "stretches Sb–F"}, {"frequency_cm-1": 584, "symmetry": "Ag", "relative_intensity": null, "raman_active": true, "kinetic_energy": "F 100%", "motion": "stretches Sb–F"}, {"frequency_cm-1": 586, "symmetry": "B3u (∥ a)", "relative_intensity": 100, "raman_active": false, "kinetic_energy": "F 80%", "motion": "stretches Zn–F"}, {"frequency_cm-1": 594, "symmetry": "Au", "relative_intensity": null, "raman_active": false, "kinetic_energy": "F 79%, Sb 20%", "motion": "stretches Sb–F"}, {"frequency_cm-1": 596, "symmetry": "B2u (∥ b)", "relative_intensity": 78, "raman_active": false, "kinetic_energy": "F 79%, Sb 21%", "motion": "stretches Sb–F"}, {"frequency_cm-1": 602, "symmetry": "B1u (∥ c)", "relative_intensity": 13, "raman_active": false, "kinetic_energy": "F 79%, Sb 20%", "motion": "stretches Sb–F"}, {"frequency_cm-1": 605, "symmetry": "B3u (∥ a)", "relative_intensity": 2, "raman_active": false, "kinetic_energy": "F 82%", "motion": "stretches Zn–F and Sb–F"}, {"frequency_cm-1": 612, "symmetry": "B2g", "relative_intensity": null, "raman_active": true, "kinetic_energy": "F 100%", "motion": "stretches Zn–F"}, {"frequency_cm-1": 646, "symmetry": "Ag", "relative_intensity": null, "raman_active": true, "kinetic_energy": "F 100%", "motion": "stretches Sb–F"}, {"frequency_cm-1": 648, "symmetry": "B3g", "relative_intensity": null, "raman_active": true, "kinetic_energy": "F 100%", "motion": "stretches Sb–F"}, {"frequency_cm-1": 704, "symmetry": "B1u (∥ c)", "relative_intensity": 37, "raman_active": false, "kinetic_energy": "F 78%, Sb 22%", "motion": "stretches Sb–F"}, {"frequency_cm-1": 710, "symmetry": "B2u (∥ b)", "relative_intensity": 1, "raman_active": false, "kinetic_energy": "F 77%, Sb 23%", "motion": "stretches Sb–F"}]}, "ground_state": {"method": "r²SCAN", "program": "dft", "energy_above_hull_meV_per_atom": 3, "magnetic_order": "none"}, "notes_on_the_results": {"notes": ["The Born charges, as means over directions and each element's atoms, are 2.30 for Zn, 3.98 for Sb and −0.90 for F. A line's dipole needn't follow from the mean Born charges, since their principal values run from −1.66 to −0.55 for F."]}, "run_times": {"this_property": ["r²SCAN DFPT Γ-point phonons, permittivity and Born charges with their ground state (18 atoms, 32 k-points, further k-points of its own for the field's response): 35 s on 16 vCPUs (AMD EPYC)."]}}